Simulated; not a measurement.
{"material": "Im-3m Li(110) on Fm-3m CrN(100)", "family": "metals on semiconductors and insulators", "design": {"substrate": "CrN", "film": "Li", "fit": 1}, "method": "One abrupt interface between two stoichiometric slabs in vacuum, at 0 K, with the film strained to the substrate. Indices are on the axes of each space group's standard setting. Each crystal was relaxed beforehand in r²SCAN+rVV10 in VASP. The learned potential PET-MAD ranked its faces and endings, and with D3 chose the arrangement, and but for magnetic metals and some other magnets set the film's thinning and inner displacements and each slab's far face, which DFT holds as they are. r²SCAN+rVV10 in our DFT code (PAW, 480 eV, dipole correction) relaxed up to 6 Å on each side of the interface, and the same atoms of each slab alone, for up to three pairs of endings. The values are those of the pair with the highest work of separation less the cost of its two cuts, which is the potential's less what the bare slabs gain in DFT. Band edges are those of the unstrained bulk crystals in HSE06, plus any spin–orbit shift from r²SCAN in VASP, lined up by the atoms' potentials in each slab's middle, and followed to the interface along any field there.", "check_against_measurements": {"summary": "The barriers were compared with published measurements on 249 pairs, whatever face was measured and with a pair's two barriers related by its measured gap, and were 0.45 eV off for electrons and 0.53 for holes (root mean square), with the largest misses on wide gaps. Their differences between two substrates under one metal beat predicting none, though for electrons only narrowly without the gaps of over 5 eV, but those between two metals on one substrate didn't: they were 0.44 eV off against 0.38, though 70% of those measured at 0.2 eV or more had the right sign. The works were compared with those of 62 pairs, mostly from liquid drops on ceramics or glass and then raised by 28% (the median by which the solid metals' calculated surface energies exceed their liquids' measured surface tensions), and were 0.76 J/m² too high on average, most of all on nitrides, SiC and diamond, and their differences were worse than predicting none (1.04 against 0.54 J/m²). The dipole is unchecked. Where two metals' barriers were calculated to differ by 0.65 eV or more, the measured difference was typically a third of that, so a ranking of metals is the calculation's, and may not hold in real contacts. The 25 electron barriers that were calculated at 0.6 eV or less, with 1.5 eV or more for holes, were 0.5 eV too low on average. About a fifth of the library was added after this comparison: most of its magnets, ordered alloys and semimetals, every crystal of over 24 atoms, and those with Pr, Nd or a noble gas. Eleven electron barriers with those metals, seven of them Cr's, were then 0.77 eV off, or 0.43 without Cr on BN, which was 2.2 eV too low. Three more were stopped unfinished.", "properties": {"electron barrier": {"bar": "missed, with an error in a change of substrate of 0.63 eV, against a bar of 0.40 and 1.31 for predicting no change", "least_change_taken_as_resolved": "0.65 eV"}, "hole barrier": {"bar": "missed, with an error in a change of substrate of 0.80 eV, against a bar of 0.40 and 1.71 for predicting no change", "least_change_taken_as_resolved": "0.8 eV"}}, "failed": {"a barrier's change between two metals on one substrate": "an error of 0.44 eV, against a bar of 0.40 and 0.38 for predicting no change", "work of separation": "an error in a change of 1.04 J/m², against a bar of 0.45 and 0.54 for predicting no change"}}, "known_limit": "Against measurements of liquid metals on crystals with a gap, this method's works of separation did worse than predicting no change. They are those of ideal, clean faces, and can be many times the measured ones, above all on diamond, SiC and nitrides. Our DFT code often warns that a k-mesh, which is shifted off Γ, lacks the crystal's symmetry. For 107 bulk crystals with that warning, the HSE06 gaps were within 0.1 eV of VASP's. Its effect on the slabs is untested.", "warnings": ["Real CrN has another antiferromagnetic order than this one.", "HSE06 can miss a magnet's gap by over 1 eV. It makes those of iron(III)'s and chromium(III)'s oxides too wide, and those of manganese(II)'s compounds too narrow.", "Nothing tests how far the two crystals would react in time, or whether this interface could be grown. Other faces, endings or oxygen contents can give very different values."], "caution": "Some of these results are doubtful; see the notes after them.", "substrate": {"formula": "CrN", "space_group": "Fm-3m", "lattice_lengths_A": [4.15, 4.15, 4.15], "face": "(100)", "cells_in_the_ending": 1, "outer_planes_before_relaxing": "Cr₂N₂, Cr₂N₂ at 2.1 Å", "on_the_relaxed_bare_face": "each element's outermost atom lies at a depth of 0.0 Å for N and 0.1 Å for Cr", "space_group_note": "The group is that without the spins. The cell was relaxed in a magnetic order of lower symmetry.", "hse06_gap_eV": 1.62, "r2scan_rvv10_gap_without_spin_orbit_coupling_eV": 0.29, "spin_orbit_coupling_included": false, "bare_ionisation_energy_eV": 4.9, "bare_electron_affinity_eV": 3.28}, "film": {"formula": "Li", "space_group": "Im-3m", "lattice_lengths_A": [3.474, 3.474, 3.474], "face": "(110)", "cells_in_the_ending": 1, "outer_planes_before_relaxing": "Li, Li at 2.5 Å", "note": "The lattice lengths are the unstrained crystal's, and the bare levels the strained film's.", "bare_work_function_eV": 3.24}, "fit": "6 cells of Li(110) on 3 of CrN(100), with [1-1-1] along [011], in 51.6 Å² and 162 atoms; the film is strained by +1.6% and −0.8% in the plane and −0.4% along its normal", "values": {"electron_barrier_eV": 0.63, "hole_barrier_eV": 0.99, "work_of_separation_J_per_m2": 2.15, "shortest_distance_across_A": 1.93, "interface_dipole_eV": -0.68}, "standard_errors": {}, "definitions": {"electron_barrier_eV": "The substrate's conduction edge less the Fermi level.", "hole_barrier_eV": "The Fermi level less the substrate's valence edge.", "work_of_separation_J_per_m2": "The energy to part the interface into two relaxed slabs, with the film still strained.", "shortest_distance_across_A": "The shortest distance between an atom of the substrate and one of the film.", "interface_dipole_eV": "How far joining raises the film's levels against the substrate's, from where a common vacuum level puts them."}, "search": ["the learned potential PET-MAD, with D3's dispersion, relaxed 32 placings, and has a work of separation of 1.50 J/m² for this one", "CrN ends, before relaxing and in one cell of its face, in Cr₂N₂, Cr₂N₂ at 2.1 Å", "the potential has no spin, and was given Al in place of Cr", "in the search, magnetic CrN kept its bulk's structure throughout"], "other_endings": [], "bonding": "shortest distance across 1.93 Å (Li–N, the film's atom first); contacts within 1.17 times their covalent radii and 0.7 Å of both atoms' shortest: Li–N 11.6 per nm² at 1.93 Å", "magnetism": ["bulk CrN is antiferromagnetic, with 2.8 µB on Cr, which came lowest from 3 collinear starts in VASP's r²SCAN before it was relaxed, by 23 meV for each magnetic atom; longer and non-collinear orders weren't tried, and the real crystal's may differ", "in our DFT code's spheres, which differ from VASP's, its magnetic atoms nearest the interface have 2.4 µB on Cr, against 2.3 µB on Cr at the bare face; inside the slab they have 2.4 µB on Cr", "CrN's cells are counted as magnetic ones, and its slab's moments needn't cancel", "with spins started as in the bulk, the joined cell has 0.0 µB, and its parts 0.0"], "moments_of_the_structures_atoms_bohr_magnetons": [2.42, -0.0, -2.42, 0.0, 2.35, 0.04, -2.35, -0.04, 2.37, -0.0, -2.37, 0.0, 2.36, -0.0, -2.36, 0.0, 2.36, 0.0, -2.37, -0.0, 2.36, 0.0, -2.36, -0.0, 2.37, 0.0, -2.37, -0.0, 2.35, 0.0, -2.35, -0.0, 2.34, 0.0, -2.34, -0.0, 2.31, -0.01, -2.31, 0.01, 2.43, 0.01, -2.44, -0.01, 2.42, -0.0, -2.42, 0.0, 2.35, 0.04, -2.35, -0.04, 2.37, -0.0, -2.37, 0.0, 2.36, -0.0, -2.36, 0.0, 2.36, 0.0, -2.36, -0.0, 2.36, 0.0, -2.37, -0.0, 2.37, 0.0, -2.37, -0.0, 2.35, 0.0, -2.35, -0.0, 2.34, 0.0, -2.34, -0.0, 2.31, -0.01, -2.31, 0.01, 2.44, 0.01, -2.43, -0.01, 2.42, -0.0, -2.42, 0.0, 2.35, 0.04, -2.35, -0.04, 2.37, -0.0, -2.37, 0.0, 2.36, -0.0, -2.36, 0.0, 2.36, 0.0, -2.36, -0.0, 2.37, 0.0, -2.36, -0.0, 2.37, 0.0, -2.37, -0.0, 2.35, 0.0, -2.35, -0.0, 2.34, 0.0, -2.34, -0.0, 2.31, -0.01, -2.31, 0.01, 2.44, 0.01, -2.44, -0.01, -0.0, -0.02, -0.0, -0.0, 0.0, 0.0, 0.02, 0.0, 0.0, -0.0, -0.0, -0.02, -0.0, -0.01, 0.0, 0.0, 0.02, 0.0, 0.0, -0.0, -0.0, -0.02, -0.0, -0.0, 0.0, 0.0, 0.02, 0.0, 0.01, -0.0], "structure": {"cell_A": [[2.985, 0.0, 0.0], [0.0, 17.296, 0.0], [0.0, 0.0, 46.08]], "symbols": "Cr N Cr N Cr N Cr N Cr N Cr N Cr N Cr N Cr N Cr N Cr N Cr N Cr N Cr N Cr N Cr N Cr N Cr N Cr N Cr N Cr N Cr N Cr N Cr N Cr N Cr N Cr N Cr N Cr N Cr N Cr N Cr N Cr N Cr N Cr N Cr N Cr N Cr N Cr N Cr N Cr N Cr N Cr N Cr N Cr N Cr N Cr N Cr N Cr N Cr N Cr N Cr N Cr N Cr N Cr N Cr N Cr N Cr N Cr N Cr N Cr N Cr N Cr N Cr N Cr N Cr N Li Li Li Li Li Li Li Li Li Li Li Li Li Li Li Li Li Li Li Li Li Li Li Li Li Li Li Li Li Li", "substrate_atoms": 132, "positions_from_the_learned_potential_A": [[2.99, 1.84, 7.01], [1.49, 3.28, 7.01], [2.99, 4.72, 7.01], [1.49, 0.4, 7.01], [1.49, 3.38, 9.08], [2.99, 4.83, 9.08], [1.49, 0.5, 9.08], [2.99, 1.94, 9.08], [2.99, 4.93, 11.15], [1.49, 0.61, 11.15], [2.99, 2.05, 11.15], [1.49, 3.49, 11.15], [1.49, 0.71, 13.22], [2.99, 2.15, 13.22], [1.49, 3.59, 13.22], [2.99, 5.03, 13.22], [2.99, 2.26, 15.3], [1.49, 3.7, 15.3], [2.99, 5.14, 15.3], [1.49, 0.82, 15.3], [1.49, 3.8, 17.37], [2.99, 5.24, 17.37], [1.49, 0.92, 17.37], [2.99, 2.36, 17.37], [2.99, 5.35, 19.44], [1.49, 1.02, 19.44], [2.99, 2.47, 19.44], [1.49, 3.91, 19.44], [1.49, 1.13, 21.51], [2.99, 2.57, 21.51], [1.49, 4.01, 21.51], [2.99, 5.45, 21.51], [2.99, 2.67, 23.59], [1.49, 4.12, 23.59], [2.99, 5.56, 23.59], [1.49, 1.23, 23.59], [1.49, 4.22, 25.66], [2.99, 5.66, 25.66], [1.49, 1.34, 25.66], [2.99, 2.78, 25.66], [0.0, 0.0, 27.73], [1.49, 1.44, 27.73], [0.0, 2.88, 27.73], [1.49, 4.32, 27.73], [2.99, 7.6, 7.01], [1.49, 9.05, 7.01], [2.99, 10.49, 7.01], [1.49, 6.16, 7.01], [1.49, 9.15, 9.08], [2.99, 10.59, 9.08], [1.49, 6.27, 9.08], [2.99, 7.71, 9.08], [2.99, 10.7, 11.15], [1.49, 6.37, 11.15], [2.99, 7.81, 11.15], [1.49, 9.25, 11.15], [1.49, 6.48, 13.22], [2.99, 7.92, 13.22], [1.49, 9.36, 13.22], [2.99, 10.8, 13.22], [2.99, 8.02, 15.3], [1.49, 9.46, 15.3], [2.99, 10.9, 15.3], [1.49, 6.58, 15.3], [1.49, 9.57, 17.37], [2.99, 11.01, 17.37], [1.49, 6.68, 17.37], [2.99, 8.13, 17.37], [2.99, 11.11, 19.44], [1.49, 6.79, 19.44], [2.99, 8.23, 19.44], [1.49, 9.67, 19.44], [1.49, 6.89, 21.51], [2.99, 8.34, 21.51], [1.49, 9.78, 21.51], [2.99, 11.22, 21.51], [2.99, 8.44, 23.59], [1.49, 9.88, 23.59], [2.99, 11.32, 23.59], [1.49, 7.0, 23.59], [1.49, 9.99, 25.66], [2.99, 11.43, 25.66], [1.49, 7.1, 25.66], [2.99, 8.54, 25.66], [0.0, 5.77, 27.73], [1.49, 7.21, 27.73], [0.0, 8.65, 27.73], [1.49, 10.09, 27.73], [2.99, 13.37, 7.01], [1.49, 14.81, 7.01], [2.99, 16.25, 7.01], [1.49, 11.93, 7.01], [1.49, 14.92, 9.08], [2.99, 16.36, 9.08], [1.49, 12.03, 9.08], [2.99, 13.47, 9.08], [2.99, 16.46, 11.15], [1.49, 12.14, 11.15], [2.99, 13.58, 11.15], [1.49, 15.02, 11.15], [1.49, 12.24, 13.22], [2.99, 13.68, 13.22], [1.49, 15.12, 13.22], [2.99, 16.57, 13.22], [2.99, 13.79, 15.3], [1.49, 15.23, 15.3], [2.99, 16.67, 15.3], [1.49, 12.35, 15.3], [1.49, 15.33, 17.37], [2.99, 16.77, 17.37], [1.49, 12.45, 17.37], [2.99, 13.89, 17.37], [2.99, 16.88, 19.44], [1.49, 12.55, 19.44], [2.99, 14.0, 19.44], [1.49, 15.44, 19.44], [1.49, 12.66, 21.51], [2.99, 14.1, 21.51], [1.49, 15.54, 21.51], [2.99, 16.98, 21.51], [2.99, 14.2, 23.59], [1.49, 15.65, 23.59], [2.99, 17.09, 23.59], [1.49, 12.76, 23.59], [1.49, 15.75, 25.66], [2.99, 17.19, 25.66], [1.49, 12.87, 25.66], [2.99, 14.31, 25.66], [0.0, 11.53, 27.73], [1.49, 12.97, 27.73], [0.0, 14.41, 27.73], [1.49, 15.86, 27.73], [2.04, 1.45, 39.07], [0.05, 0.0, 36.72], [2.04, 1.44, 34.31], [0.0, 0.0, 31.83], [1.51, 1.43, 29.72], [1.04, 15.86, 39.07], [2.04, 14.42, 36.72], [1.04, 15.86, 34.31], [2.87, 14.43, 31.79], [1.47, 15.86, 29.72], [0.05, 12.98, 39.07], [1.04, 11.53, 36.72], [0.05, 12.97, 34.31], [0.12, 11.52, 31.78], [1.49, 12.97, 29.71], [2.04, 10.1, 39.07], [0.05, 8.65, 36.72], [2.04, 10.09, 34.31], [0.0, 8.65, 31.83], [1.5, 10.08, 29.72], [1.04, 7.22, 39.07], [2.04, 5.77, 36.72], [1.04, 7.21, 34.31], [2.86, 5.78, 31.79], [1.47, 7.21, 29.72], [0.05, 4.33, 39.07], [1.04, 2.89, 36.72], [0.05, 4.33, 34.31], [0.13, 2.88, 31.78], [1.49, 4.32, 29.71]], "relaxed_positions_A": [[2.99, 1.84, 7.01], [1.49, 3.28, 7.01], [2.99, 4.72, 7.01], [1.49, 0.4, 7.01], [1.49, 3.38, 9.08], [2.99, 4.83, 9.08], [1.49, 0.5, 9.08], [2.99, 1.94, 9.08], [2.99, 4.93, 11.15], [1.49, 0.61, 11.15], [2.99, 2.05, 11.15], [1.49, 3.49, 11.15], [1.49, 0.71, 13.22], [2.99, 2.15, 13.22], [1.49, 3.59, 13.22], [2.99, 5.03, 13.22], [2.99, 2.26, 15.3], [1.49, 3.7, 15.3], [2.99, 5.14, 15.3], [1.49, 0.82, 15.3], [1.49, 3.8, 17.37], [2.99, 5.24, 17.37], [1.49, 0.92, 17.37], [2.99, 2.36, 17.37], [2.99, 5.35, 19.44], [1.49, 1.02, 19.44], [2.99, 2.47, 19.44], [1.49, 3.91, 19.44], [1.49, 1.13, 21.51], [2.99, 2.57, 21.51], [1.49, 4.01, 21.51], [2.99, 5.45, 21.51], [2.99, 2.67, 23.58], [1.49, 4.12, 23.57], [2.99, 5.56, 23.58], [1.49, 1.23, 23.57], [1.49, 4.21, 25.66], [2.99, 5.66, 25.65], [1.49, 1.33, 25.66], [2.99, 2.78, 25.65], [0.0, 0.0, 27.68], [1.49, 1.45, 27.7], [0.0, 2.89, 27.68], [1.49, 4.33, 27.7], [2.99, 7.6, 7.01], [1.49, 9.05, 7.01], [2.99, 10.49, 7.01], [1.49, 6.16, 7.01], [1.49, 9.15, 9.08], [2.99, 10.59, 9.08], [1.49, 6.27, 9.08], [2.99, 7.71, 9.08], [2.99, 10.7, 11.15], [1.49, 6.37, 11.15], [2.99, 7.81, 11.15], [1.49, 9.25, 11.15], [1.49, 6.48, 13.22], [2.99, 7.92, 13.22], [1.49, 9.36, 13.22], [2.99, 10.8, 13.22], [2.99, 8.02, 15.3], [1.49, 9.46, 15.3], [2.99, 10.9, 15.3], [1.49, 6.58, 15.3], [1.49, 9.57, 17.37], [2.99, 11.01, 17.37], [1.49, 6.68, 17.37], [2.99, 8.13, 17.37], [2.99, 11.11, 19.44], [1.49, 6.79, 19.44], [2.99, 8.23, 19.44], [1.49, 9.67, 19.44], [1.49, 6.89, 21.51], [2.99, 8.34, 21.51], [1.49, 9.78, 21.51], [2.99, 11.22, 21.51], [2.99, 8.44, 23.58], [1.49, 9.88, 23.57], [2.99, 11.32, 23.58], [1.49, 7.0, 23.57], [1.49, 9.98, 25.66], [2.99, 11.43, 25.65], [1.49, 7.09, 25.66], [2.99, 8.54, 25.65], [-0.0, 5.77, 27.68], [1.49, 7.22, 27.7], [0.0, 8.65, 27.68], [1.49, 10.1, 27.7], [2.99, 13.37, 7.01], [1.49, 14.81, 7.01], [2.99, 16.25, 7.01], [1.49, 11.93, 7.01], [1.49, 14.92, 9.08], [2.99, 16.36, 9.08], [1.49, 12.03, 9.08], [2.99, 13.47, 9.08], [2.99, 16.46, 11.15], [1.49, 12.14, 11.15], [2.99, 13.58, 11.15], [1.49, 15.02, 11.15], [1.49, 12.24, 13.22], [2.99, 13.68, 13.22], [1.49, 15.12, 13.22], [2.99, 16.57, 13.22], [2.99, 13.79, 15.3], [1.49, 15.23, 15.3], [2.99, 16.67, 15.3], [1.49, 12.35, 15.3], [1.49, 15.33, 17.37], [2.99, 16.77, 17.37], [1.49, 12.45, 17.37], [2.99, 13.89, 17.37], [2.99, 16.88, 19.44], [1.49, 12.55, 19.44], [2.99, 14.0, 19.44], [1.49, 15.44, 19.44], [1.49, 12.66, 21.51], [2.99, 14.1, 21.51], [1.49, 15.54, 21.51], [2.99, 16.98, 21.51], [2.99, 14.2, 23.58], [1.49, 15.65, 23.57], [2.99, 17.09, 23.58], [1.49, 12.76, 23.57], [1.49, 15.74, 25.66], [2.99, 17.19, 25.65], [1.49, 12.86, 25.66], [2.99, 14.31, 25.65], [0.0, 11.53, 27.68], [1.49, 12.98, 27.7], [-0.0, 14.42, 27.68], [1.49, 15.86, 27.7], [2.03, 1.45, 39.11], [0.04, 0.0, 36.75], [2.03, 1.44, 34.35], [0.01, 0.0, 31.89], [1.51, 1.43, 29.63], [1.04, 15.86, 39.11], [2.03, 14.42, 36.75], [1.03, 15.86, 34.35], [2.81, 14.43, 31.86], [1.48, 15.85, 29.63], [0.04, 12.98, 39.11], [1.03, 11.53, 36.75], [0.04, 12.97, 34.35], [0.17, 11.52, 31.86], [1.49, 12.97, 29.63], [2.03, 10.1, 39.11], [0.04, 8.65, 36.75], [2.03, 10.09, 34.35], [0.01, 8.65, 31.89], [1.51, 10.08, 29.63], [1.04, 7.21, 39.11], [2.03, 5.77, 36.75], [1.03, 7.21, 34.35], [2.8, 5.78, 31.86], [1.47, 7.21, 29.63], [0.04, 4.33, 39.11], [1.03, 2.88, 36.75], [0.04, 4.32, 34.35], [0.18, 2.87, 31.86], [1.49, 4.32, 29.63]], "largest_force_eV_per_A": 0.04}, "notes_on_the_results": {"warnings": ["Alone, the slab of CrN has states deep in its gap, as a face that isn't fully reconstructed does. Its bare levels, the dipole and the work may therefore be far from a real surface's, and so may the line-up where the crystals hardly bond.", "The joined cell has rearranged, moving an atom of Li in Li by 1.5 Å, and another search could end elsewhere."]}, "run_times": ["structure search with the learned potential PET-MAD and D3 (162 atoms): 110 s on 16 vCPUs (Intel Xeon).", "r²SCAN+rVV10 potentials and edges of a bulk crystal in our DFT code (4 atoms): 5 s on 16 vCPUs (AMD EPYC).", "HSE06 band edges of a bulk crystal in our DFT code (4 atoms): 26 s on 16 vCPUs (Intel Xeon).", "r²SCAN+rVV10 relaxation of a slab in our DFT code, 3 runs (30 to 162 atoms): 23 to 2,725 s each on 16 vCPUs (AMD EPYC, Intel Xeon).", "r²SCAN+rVV10 single point of a slab in our DFT code, 2 runs (132 to 162 atoms): 80 to 502 s each on 60 vCPUs (Intel Xeon).", "r²SCAN+rVV10 single point of a slab in our DFT code (30 atoms): 14 s on 16 vCPUs (Intel Xeon)."]}